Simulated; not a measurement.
{"material": "Cmcm TlI(010) on F-43m SiC(111)B", "family": "junctions of semiconductors and insulators", "design": {"substrate": "SiC", "film": "TlI", "fit": 1}, "method": "One abrupt interface between two stoichiometric slabs in vacuum, at 0 K, with the film strained to the substrate. Indices are on the axes of each space group's standard setting. Each crystal was relaxed beforehand in r²SCAN+rVV10 in VASP. The learned potential PET-MAD ranked its faces and endings, and with D3 chose the arrangement, and but for magnetic metals and some other magnets set the film's thinning and inner displacements and each slab's far face, which DFT holds as they are. r²SCAN+rVV10 in our DFT code (PAW, 480 eV, dipole correction) relaxed up to 6 Å on each side of the interface, and the same atoms of each slab alone, for up to three pairs of endings. The values are those of the pair with the highest work of separation less the cost of its two cuts, which is the potential's less what the bare slabs gain in DFT. That pair's bare substrate is then looked up in a table, made once beforehand, of the slabs that this library's calculations relaxed for the same cut of that face. The lowest in the same cell and on the same k-mesh is taken, unless one on another mesh, or in a smaller cell that tiles this one, is clearly lower. Any with more paired anions is passed over. The table's slab is run as it stands, in this cell and on this k-mesh, and here it's 0.26 J/m² lower than the search's own. So the work of separation, the substrate's bare levels and the dipole are that slab's. The bare film is the search's own, and may not be its lowest. The field that carries the joined cell's band edges to the interface is still fitted with the search's own slab. Band edges are those of the unstrained bulk crystals in HSE06, plus any spin–orbit shift, lined up by the atoms' potentials in each slab's middle, and followed to the interface along any field there. The spin–orbit shifts of TlI are HSE06's own, on that build. They're how far the whole zone's edges move, against the mean potential, when the coupling is turned on.", "check_against_measurements": {"summary": "The valence offsets were compared with published measurements on 103 pairs, whatever face was measured, and the conduction offsets on 40, many of them derived from measured gaps. They were 0.91 and 0.93 eV off (root mean square). Half of the valence offsets were within 0.38 eV, but 19 missed by over 1 eV, and the worst by 3.9 eV. Sorted afterwards, those with a face that is said to be made neutral by a partly filled plane, or with a warning of a field, did no better than predicting no change, and those with a gap of over 6 eV were about 1.2 eV off. The work and the dipole are unchecked. About a fifth of the library was added after this comparison: most of its magnets, ordered alloys and semimetals, every crystal of over 24 atoms, and those with Pr, Nd or a noble gas.", "properties": {"valence offset": {"bar": "missed, with a mean error in a change of 0.92 eV, against a bar of 0.35 and 1.76 for predicting no change", "least_change_taken_as_resolved": "0.95 eV"}, "conduction offset": {"bar": "missed, with a mean error in a change of 0.70 eV, against a bar of 0.35 and 1.42 for predicting no change", "least_change_taken_as_resolved": "0.95 eV"}}}, "known_limit": "Our DFT code often warns that a k-mesh, which is shifted off Γ, lacks the crystal's symmetry. For 107 bulk crystals with that warning, the HSE06 gaps were within 0.1 eV of VASP's. Its effect on the slabs is untested.", "warnings": ["Nothing tests how far the two crystals would react in time, or whether this interface could be grown. Other faces, endings or oxygen contents can give very different values."], "caution": "Some of these results are doubtful; see the notes after them.", "substrate": {"formula": "SiC", "space_group": "F-43m", "lattice_lengths_A": [4.35, 4.35, 4.35], "face": "(111)B", "cells_in_the_ending": 4, "outer_planes_before_relaxing": "Si, C₄ at 1.9 Å, Si₄ at 2.5 Å", "on_the_relaxed_bare_face": "each element's outermost atom lies at a depth of 0.0 Å for Si and 0.9 Å for C", "hse06_gap_eV": 2.22, "r2scan_rvv10_gap_without_spin_orbit_coupling_eV": 1.68, "spin_orbit_coupling_included": false, "bare_ionisation_energy_eV": 5.89, "bare_electron_affinity_eV": 3.66}, "film": {"formula": "TlI", "space_group": "Cmcm", "lattice_lengths_A": [4.593, 12.852, 5.215], "face": "(010)", "cells_in_the_ending": 1, "outer_planes_before_relaxing": "Tl, I at 0.4 Å", "on_the_relaxed_bare_face": "each element's outermost atom lies at a depth of 0.0 Å for Tl and 0.3 Å for I", "note": "The lattice lengths are the unstrained crystal's, and the bare levels the strained film's.", "hse06_gap_eV": 2.14, "r2scan_rvv10_gap_without_spin_orbit_coupling_eV": 2.4, "spin_orbit_coupling_included": true, "bare_ionisation_energy_eV": 5.38, "bare_electron_affinity_eV": 3.24}, "fit": "4 cells of TlI(010) on 12 of SiC(111)B, with [20-1] along [1-21], in 98.3 Å² and 264 atoms; the film is strained by +2.2% and +0.5% in the plane and −0.4% along its normal", "values": {"valence_offset_eV": -0.15, "conduction_offset_eV": -0.24, "work_of_separation_J_per_m2": 0.63, "shortest_distance_across_A": 2.58, "interface_dipole_eV": -0.66, "alignment": "staggered (type II), with the lower conduction edge in TlI and the higher valence edge in SiC"}, "standard_errors": {}, "definitions": {"valence_offset_eV": "The film's valence edge less the substrate's.", "conduction_offset_eV": "The film's conduction edge less the substrate's.", "work_of_separation_J_per_m2": "The energy to part the interface into two relaxed slabs, with the film still strained.", "shortest_distance_across_A": "The shortest distance between an atom of the substrate and one of the film.", "interface_dipole_eV": "How far joining raises the film's levels against the substrate's, from where a common vacuum level puts them."}, "search": ["the learned potential PET-MAD, with D3's dispersion, relaxed 32 placings of 2 pairs of endings, and has a work of separation of 0.89 J/m² for this one, against its own bare slabs", "SiC(111)B is made neutral by a partly filled outer plane, and ends, before relaxing and in 4 cells of its face, in Si, C₄ at 1.9 Å, Si₄ at 2.5 Å", "TlI ends, before relaxing and in one cell of its face, in Tl, I at 0.4 Å"], "other_endings": ["with SiC ending in C₃, Si₄ at 0.6 Å, C₄ at 2.5 Å, the search's own cells rank 0.13 J/m² behind in the same DFT, and that pair was taken no further"], "bonding": "shortest distance across 2.58 Å (I–Si, the film's atom first); contacts within 1.17 times their covalent radii and 0.7 Å of both atoms' shortest: I–Si 3.1 per nm² at 2.58–2.77 Å", "structure": {"cell_A": [[0.0, 10.656, 0.0], [-9.228, -5.328, 0.0], [0.0, 0.0, 53.76]], "symbols": "Si Si Si C C C C Si Si Si Si C C C C Si Si Si Si C C C C Si Si Si Si C C C C Si Si Si Si C C C C Si Si Si Si C C C C Si Si Si Si C C C C Si Si Si Si C C C C Si Si Si Si C C C C Si Si Si Si C C C C Si Si Si Si C C C C Si Si Si Si C C C C Si Si Si Si C C C C Si Si Si Si C C C C Si Si Si Si C C C C Si Si Si Si C C C C Si Si Si Si C C C C Si Si Si Si C C C C Si Si Si Si C C C C Si Si Si Si C C C C Si Si Si Si C C C C Si Si Si Si C C C C Si Si Si Si C C C C Si Si Si Si C C C C Si Si Si Si C C C C Si Si Si Si C C C C Si Si Si Si C C C C Si Tl I I Tl Tl I I Tl Tl I I Tl Tl I I Tl Tl I I Tl Tl I I Tl Tl I I Tl Tl I I Tl Tl I I Tl Tl I I Tl Tl I I Tl Tl I I Tl", "substrate_atoms": 216, "positions_from_the_learned_potential_A": [[-7.65, 2.64, 6.8], [-6.15, 0.04, 6.8], [-4.65, 2.64, 6.8], [-4.64, 0.9, 7.08], [-6.15, 3.52, 7.08], [-1.51, 0.9, 7.08], [-3.08, 3.55, 7.04], [-6.15, 3.56, 8.96], [-4.61, 0.88, 8.96], [-3.08, 3.55, 9.05], [-1.54, 0.88, 8.96], [-3.08, 1.77, 9.6], [-4.62, 4.44, 9.6], [-6.15, 1.78, 9.62], [-7.69, 4.44, 9.6], [-4.61, 4.44, 11.5], [-3.08, 1.78, 11.5], [-7.69, 4.44, 11.5], [-6.15, 1.78, 11.5], [-7.69, 2.66, 12.13], [-6.15, 0.0, 12.13], [-4.61, 2.66, 12.13], [-3.08, 0.0, 12.13], [-6.15, 0.0, 14.01], [-7.69, 2.66, 14.01], [-3.08, 0.0, 14.01], [-4.61, 2.66, 14.01], [-6.15, 3.55, 14.64], [-4.61, 0.89, 14.64], [-3.08, 3.55, 14.64], [-1.54, 0.89, 14.64], [-4.61, 0.89, 16.52], [-6.15, 3.55, 16.52], [-1.54, 0.89, 16.52], [-3.08, 3.55, 16.52], [-4.61, 4.44, 17.15], [-3.08, 1.78, 17.15], [-7.69, 4.44, 17.15], [-6.15, 1.78, 17.15], [-3.08, 1.78, 19.03], [-4.61, 4.44, 19.03], [-6.15, 1.78, 19.03], [-7.69, 4.44, 19.03], [-6.15, 0.0, 19.66], [-7.69, 2.66, 19.66], [-3.08, 0.0, 19.66], [-4.61, 2.66, 19.66], [-7.69, 2.66, 21.54], [0.0, 0.0, 21.54], [-4.61, 2.66, 21.54], [-6.15, 5.33, 21.54], [-4.61, 0.89, 22.17], [-6.15, 3.55, 22.17], [-1.54, 0.89, 22.17], [-3.08, 3.55, 22.17], [-6.16, 3.53, 24.05], [-4.64, 0.89, 24.05], [-3.09, 3.55, 24.07], [-1.54, 0.88, 24.04], [-3.09, 1.75, 24.67], [-4.65, 4.45, 24.68], [-6.13, 1.79, 24.71], [-7.69, 4.44, 24.63], [-4.73, 4.48, 26.56], [-3.11, 1.66, 26.55], [-7.7, 4.35, 26.5], [-6.16, 1.76, 26.71], [-7.67, 2.68, 27.19], [-9.13, -5.24, 27.19], [-4.52, 2.73, 27.23], [-6.26, 5.41, 27.17], [-3.07, 3.56, 28.15], [-1.5, 2.64, 6.8], [-9.23, -5.29, 6.8], [-7.73, -2.69, 6.8], [-7.71, -4.43, 7.08], [-9.23, -1.81, 7.08], [-4.59, 6.23, 7.08], [-6.15, -1.78, 7.04], [-9.23, -1.77, 8.96], [-7.68, 6.21, 8.96], [-6.15, -1.78, 9.05], [-4.62, 6.21, 8.96], [-6.15, 7.1, 9.6], [-7.69, -0.89, 9.6], [-9.23, -3.55, 9.62], [-1.54, 4.44, 9.6], [-7.69, -0.89, 11.5], [-6.15, -3.55, 11.5], [-1.54, 4.44, 11.5], [-9.23, -3.55, 11.5], [-1.54, 2.66, 12.13], [-0.0, 0.0, 12.13], [-7.69, -2.66, 12.13], [-6.15, 5.33, 12.13], [-9.23, 5.33, 14.01], [-1.54, 2.66, 14.01], [-6.15, 5.33, 14.01], [-7.69, -2.66, 14.01], [0.0, 3.55, 14.64], [-7.69, 6.22, 14.64], [-6.15, -1.78, 14.64], [-4.61, 6.22, 14.64], [-7.69, 6.22, 16.52], [-9.23, -1.78, 16.52], [-4.61, 6.22, 16.52], [-6.15, -1.78, 16.52], [-7.69, -0.89, 17.15], [-6.15, -3.55, 17.15], [-1.54, 4.44, 17.15], [-9.23, -3.55, 17.15], [-6.15, 7.1, 19.03], [-7.69, -0.89, 19.03], [0.0, 1.78, 19.03], [-1.54, 4.44, 19.03], [-9.23, 5.33, 19.66], [-1.54, 2.66, 19.66], [-6.15, 5.33, 19.66], [-7.69, -2.66, 19.66], [-1.54, 2.66, 21.54], [-3.08, 5.33, 21.54], [-7.69, -2.66, 21.54], [-9.23, 0.0, 21.54], [-7.69, 6.22, 22.17], [-9.23, -1.78, 22.17], [-4.61, 6.22, 22.17], [-6.15, -1.78, 22.17], [-9.22, -1.76, 24.05], [-7.69, -4.43, 24.07], [-6.16, -1.76, 24.05], [-4.61, 6.22, 24.04], [-6.13, -3.53, 24.67], [-7.69, -0.91, 24.71], [-0.03, 1.8, 24.67], [-1.54, 4.44, 24.63], [-7.68, -0.87, 26.71], [-6.07, -3.47, 26.55], [-1.46, 4.49, 26.5], [-0.09, 1.85, 26.55], [-1.67, 2.71, 27.17], [-3.1, 5.2, 27.18], [-7.7, -2.78, 27.23], [-0.01, 5.31, 27.19], [-7.69, 6.21, 28.15], [-4.58, 7.97, 6.8], [-3.07, 5.37, 6.8], [-1.58, 7.96, 6.8], [-1.56, 6.23, 7.08], [-3.08, 8.85, 7.08], [-7.66, 0.9, 7.08], [-0.0, 8.88, 7.04], [-3.08, -1.77, 8.96], [-1.53, 6.21, 8.96], [-9.23, 3.55, 9.05], [-7.7, 0.88, 8.96], [-9.23, 1.77, 9.6], [-1.54, -0.89, 9.6], [-3.08, 7.1, 9.62], [-4.61, -0.89, 9.6], [-1.54, 9.77, 11.5], [-9.23, 1.78, 11.5], [-4.61, -0.89, 11.5], [-3.08, 7.1, 11.5], [-4.61, 7.99, 12.13], [-3.08, 5.33, 12.13], [-1.54, 7.99, 12.13], [-9.23, 0.0, 12.13], [-3.08, 5.33, 14.01], [-4.61, 7.99, 14.01], [-9.23, -0.0, 14.01], [-1.54, 7.99, 14.01], [-3.08, 8.88, 14.64], [-1.54, 6.22, 14.64], [-0.0, 8.88, 14.64], [-7.69, 0.89, 14.64], [-1.54, 6.22, 16.52], [-3.08, 8.88, 16.52], [-7.69, 0.89, 16.52], [0.0, 8.88, 16.52], [-1.54, 9.77, 17.15], [-9.23, 1.78, 17.15], [-4.61, -0.89, 17.15], [-3.08, 7.1, 17.15], [0.0, 7.1, 19.03], [-1.54, 9.77, 19.03], [-3.08, 7.1, 19.03], [-4.61, -0.89, 19.03], [-3.08, 5.33, 19.66], [-4.61, 7.99, 19.66], [-9.23, -0.0, 19.66], [-1.54, 7.99, 19.66], [-4.61, 7.99, 21.54], [-6.15, -0.0, 21.54], [-1.54, 7.99, 21.54], [-3.08, 0.0, 21.54], [-1.54, 6.22, 22.17], [-3.08, 8.88, 22.17], [-7.69, 0.89, 22.17], [0.0, 8.88, 22.17], [-3.06, 8.87, 24.07], [-1.51, 6.22, 24.05], [-9.22, 3.52, 24.05], [-7.69, 0.89, 24.12], [-0.01, 7.11, 24.74], [-1.5, 9.78, 24.68], [-3.07, 7.07, 24.68], [-4.61, -0.89, 24.63], [-1.44, 9.79, 26.57], [-9.22, 1.77, 26.79], [-4.68, -0.85, 26.51], [-3.05, 7.01, 26.57], [-4.5, 8.03, 27.15], [-6.14, -0.01, 27.12], [-1.62, 8.04, 27.2], [-3.06, -0.12, 27.15], [-3.1, -1.76, 28.26], [-7.6, 6.15, 46.96], [-1.84, 0.16, 46.64], [-7.6, 6.16, 43.65], [-1.84, 0.17, 43.33], [-8.75, 4.15, 40.58], [-0.68, 2.15, 40.22], [-6.45, -2.51, 37.26], [-0.68, 2.16, 36.9], [-7.61, 6.15, 34.35], [-1.83, 0.18, 33.83], [-7.63, 6.2, 30.69], [-1.96, 0.04, 30.42], [-0.68, 7.48, 46.96], [-4.15, 6.82, 46.64], [-0.68, 7.49, 43.65], [-4.14, 6.83, 43.33], [-1.83, 5.49, 40.58], [-2.98, 8.81, 40.22], [-8.75, 4.15, 37.26], [-2.99, 8.82, 36.9], [-0.59, 7.43, 34.22], [-4.16, 6.8, 33.83], [-0.75, 7.54, 30.97], [-4.08, 7.01, 30.43], [-5.3, -0.51, 46.96], [-8.76, -1.17, 46.64], [-5.29, -0.5, 43.65], [-8.76, -1.17, 43.33], [-6.45, -2.51, 40.58], [-7.6, 0.82, 40.22], [-4.14, 1.49, 37.26], [-7.6, 0.82, 36.9], [-5.39, -0.46, 34.12], [-8.8, -1.23, 33.8], [-5.25, -0.52, 30.87], [-8.77, -0.84, 29.8], [-2.99, 3.49, 46.96], [-6.45, 2.82, 46.64], [-2.98, 3.49, 43.65], [-6.45, 2.83, 43.33], [-4.14, 1.49, 40.58], [-5.29, 4.82, 40.22], [-1.83, 5.48, 37.26], [-5.29, 4.82, 36.9], [-2.99, 3.49, 34.35], [-6.42, 2.88, 33.81], [-3.02, 3.53, 30.69], [-6.73, 2.7, 29.8]], "relaxed_positions_A": [[-7.65, 2.64, 6.8], [-6.15, 0.04, 6.8], [-4.65, 2.64, 6.8], [-4.64, 0.9, 7.08], [-6.15, 3.52, 7.08], [-1.51, 0.9, 7.08], [-3.08, 3.55, 7.04], [-6.15, 3.56, 8.96], [-4.61, 0.88, 8.96], [-3.08, 3.55, 9.05], [-1.54, 0.88, 8.96], [-3.08, 1.77, 9.6], [-4.62, 4.44, 9.6], [-6.15, 1.78, 9.62], [-7.69, 4.44, 9.6], [-4.61, 4.44, 11.5], [-3.08, 1.78, 11.5], [-7.69, 4.44, 11.5], [-6.15, 1.78, 11.5], [-7.69, 2.66, 12.13], [-6.15, 0.0, 12.13], [-4.61, 2.66, 12.13], [-3.08, 0.0, 12.13], [-6.15, 0.0, 14.01], [-7.69, 2.66, 14.01], [-3.08, 0.0, 14.01], [-4.61, 2.66, 14.01], [-6.15, 3.55, 14.64], [-4.61, 0.89, 14.64], [-3.08, 3.55, 14.64], [-1.54, 0.89, 14.64], [-4.61, 0.89, 16.52], [-6.15, 3.55, 16.52], [-1.54, 0.89, 16.52], [-3.08, 3.55, 16.52], [-4.61, 4.44, 17.15], [-3.08, 1.78, 17.15], [-7.69, 4.44, 17.15], [-6.15, 1.78, 17.15], [-3.08, 1.78, 19.03], [-4.61, 4.44, 19.03], [-6.15, 1.78, 19.03], [-7.69, 4.44, 19.03], [-6.15, 0.0, 19.66], [-7.69, 2.66, 19.66], [-3.08, 0.0, 19.66], [-4.61, 2.66, 19.66], [-7.69, 2.66, 21.54], [0.0, 0.0, 21.54], [-4.61, 2.66, 21.54], [-6.15, 5.33, 21.54], [-4.61, 0.89, 22.17], [-6.15, 3.55, 22.17], [-1.54, 0.89, 22.17], [-3.08, 3.55, 22.17], [-6.16, 3.54, 24.05], [-4.64, 0.89, 24.04], [-3.09, 3.55, 24.07], [-1.54, 0.89, 24.04], [-3.09, 1.74, 24.67], [-4.65, 4.45, 24.69], [-6.13, 1.79, 24.72], [-7.7, 4.44, 24.65], [-4.72, 4.48, 26.56], [-3.11, 1.68, 26.54], [-7.69, 4.35, 26.5], [-6.18, 1.76, 26.67], [-7.68, 2.69, 27.22], [-9.13, -5.25, 27.22], [-4.53, 2.72, 27.25], [-6.25, 5.41, 27.18], [-3.05, 3.53, 28.14], [-1.5, 2.64, 6.8], [-9.23, -5.29, 6.8], [-7.73, -2.69, 6.8], [-7.71, -4.43, 7.08], [-9.23, -1.81, 7.08], [-4.59, 6.23, 7.08], [-6.15, -1.78, 7.04], [-9.23, -1.77, 8.96], [-7.68, 6.21, 8.96], [-6.15, -1.78, 9.05], [-4.62, 6.21, 8.96], [-6.15, 7.1, 9.6], [-7.69, -0.89, 9.6], [-9.23, -3.55, 9.62], [-1.54, 4.44, 9.6], [-7.69, -0.89, 11.5], [-6.15, -3.55, 11.5], [-1.54, 4.44, 11.5], [-9.23, -3.55, 11.5], [-1.54, 2.66, 12.13], [0.0, 0.0, 12.13], [-7.69, -2.66, 12.13], [-6.15, 5.33, 12.13], [-9.23, 5.33, 14.01], [-1.54, 2.66, 14.01], [-6.15, 5.33, 14.01], [-7.69, -2.66, 14.01], [0.0, 3.55, 14.64], [-7.69, 6.22, 14.64], [-6.15, -1.78, 14.64], [-4.61, 6.22, 14.64], [-7.69, 6.22, 16.52], [-9.23, -1.78, 16.52], [-4.61, 6.22, 16.52], [-6.15, -1.78, 16.52], [-7.69, -0.89, 17.15], [-6.15, -3.55, 17.15], [-1.54, 4.44, 17.15], [-9.23, -3.55, 17.15], [-6.15, 7.1, 19.03], [-7.69, -0.89, 19.03], [0.0, 1.78, 19.03], [-1.54, 4.44, 19.03], [-9.23, 5.33, 19.66], [-1.54, 2.66, 19.66], [-6.15, 5.33, 19.66], [-7.69, -2.66, 19.66], [-1.54, 2.66, 21.54], [-3.08, 5.33, 21.54], [-7.69, -2.66, 21.54], [-9.23, 0.0, 21.54], [-7.69, 6.22, 22.17], [-9.23, -1.78, 22.17], [-4.61, 6.22, 22.17], [-6.15, -1.78, 22.17], [-9.22, -1.76, 24.05], [-7.7, -4.43, 24.07], [-6.17, -1.76, 24.04], [-4.62, 6.22, 24.04], [-6.13, -3.52, 24.67], [-7.7, -0.91, 24.72], [-0.03, 1.8, 24.69], [-1.54, 4.44, 24.65], [-7.69, -0.86, 26.67], [-6.08, -3.47, 26.54], [-1.46, 4.49, 26.5], [-0.08, 1.85, 26.56], [-1.66, 2.7, 27.18], [-3.1, 5.2, 27.22], [-7.7, -2.77, 27.25], [-0.01, 5.3, 27.22], [-7.66, 6.2, 28.15], [-4.58, 7.97, 6.8], [-3.07, 5.37, 6.8], [-1.58, 7.96, 6.8], [-1.56, 6.23, 7.08], [-3.08, 8.85, 7.08], [-7.66, 0.9, 7.08], [-0.0, 8.88, 7.04], [-3.08, -1.77, 8.96], [-1.53, 6.21, 8.96], [-9.23, 3.55, 9.05], [-7.7, 0.88, 8.96], [-9.23, 1.77, 9.6], [-1.54, -0.89, 9.6], [-3.08, 7.1, 9.62], [-4.61, -0.89, 9.6], [-1.54, 9.77, 11.5], [-9.23, 1.78, 11.5], [-4.61, -0.89, 11.5], [-3.08, 7.1, 11.5], [-4.61, 7.99, 12.13], [-3.08, 5.33, 12.13], [-1.54, 7.99, 12.13], [-9.23, 0.0, 12.13], [-3.08, 5.33, 14.01], [-4.61, 7.99, 14.01], [-9.23, 0.0, 14.01], [-1.54, 7.99, 14.01], [-3.08, 8.88, 14.64], [-1.54, 6.22, 14.64], [0.0, 8.88, 14.64], [-7.69, 0.89, 14.64], [-1.54, 6.22, 16.52], [-3.08, 8.88, 16.52], [-7.69, 0.89, 16.52], [0.0, 8.88, 16.52], [-1.54, 9.77, 17.15], [-9.23, 1.78, 17.15], [-4.61, -0.89, 17.15], [-3.08, 7.1, 17.15], [0.0, 7.1, 19.03], [-1.54, 9.77, 19.03], [-3.08, 7.1, 19.03], [-4.61, -0.89, 19.03], [-3.08, 5.33, 19.66], [-4.61, 7.99, 19.66], [-9.23, 0.0, 19.66], [-1.54, 7.99, 19.66], [-4.61, 7.99, 21.54], [-6.15, 0.0, 21.54], [-1.54, 7.99, 21.54], [-3.08, 0.0, 21.54], [-1.54, 6.22, 22.17], [-3.08, 8.88, 22.17], [-7.69, 0.89, 22.17], [0.0, 8.88, 22.17], [-3.07, 8.88, 24.08], [-1.52, 6.22, 24.06], [-9.22, 3.53, 24.06], [-7.7, 0.89, 24.12], [-0.02, 7.12, 24.77], [-1.51, 9.78, 24.69], [-3.07, 7.07, 24.69], [-4.62, -0.88, 24.63], [-1.45, 9.81, 26.57], [-9.22, 1.77, 26.78], [-4.73, -0.82, 26.48], [-3.06, 7.0, 26.57], [-4.53, 8.04, 27.17], [-6.16, 0.01, 27.19], [-1.67, 8.07, 27.28], [-3.07, -0.1, 27.17], [-3.19, -1.71, 28.14], [-7.49, 6.09, 46.79], [-1.72, 0.1, 46.47], [-7.48, 6.1, 43.48], [-1.72, 0.1, 43.16], [-8.64, 4.09, 40.4], [-0.56, 2.09, 40.04], [-6.33, -2.57, 37.09], [-0.56, 2.09, 36.72], [-7.51, 6.1, 34.21], [-1.69, 0.15, 33.67], [-7.3, 6.09, 30.7], [-1.33, 0.09, 30.3], [-0.57, 7.42, 46.79], [-4.03, 6.76, 46.47], [-0.56, 7.43, 43.48], [-4.03, 6.76, 43.16], [-1.72, 5.43, 40.4], [-2.87, 8.75, 40.04], [-8.64, 4.09, 37.09], [-2.87, 8.75, 36.72], [-0.48, 7.37, 34.06], [-4.06, 6.7, 33.67], [-0.64, 7.47, 30.87], [-3.82, 6.43, 30.3], [-5.18, -0.57, 46.79], [-8.65, -1.24, 46.47], [-5.18, -0.56, 43.48], [-8.64, -1.23, 43.16], [-6.33, -2.57, 40.4], [-7.48, 0.76, 40.04], [-4.02, 1.43, 37.09], [-7.48, 0.76, 36.72], [-5.23, -0.54, 33.91], [-8.62, -1.28, 33.66], [-4.45, -0.99, 30.5], [-8.44, -0.75, 29.63], [-2.87, 3.43, 46.79], [-6.34, 2.76, 46.47], [-2.87, 3.43, 43.48], [-6.33, 2.77, 43.16], [-4.02, 1.43, 40.4], [-5.18, 4.76, 40.04], [-1.72, 5.42, 37.09], [-5.18, 4.76, 36.72], [-2.89, 3.45, 34.21], [-6.28, 2.77, 33.66], [-2.77, 3.28, 30.7], [-6.64, 2.35, 29.63]], "largest_force_eV_per_A": 0.063}, "notes_on_the_results": {"warnings": ["Alone, the slab of SiC carries a field, by which its bare levels were moved 0.25 eV.", "Alone, the slab of SiC has states deep in its gap, as a face that isn't fully reconstructed does. Its bare levels, the dipole and the work may therefore be far from a real surface's, and so may the line-up where the crystals hardly bond.", "The joined cell has rearranged, moving an atom of Si in SiC by 2.1 Å, and another search could end elsewhere.", "Alone, the slab of SiC has rearranged, moving an atom of Si by 2.0 Å. Its bare levels are that slab's, and the work is measured against it.", "The method joins the film to the table's slab again only where under 0.5 J/m² of work is left, so this joined cell is the search's own, and may not be the lowest. A lower one would have a higher work, and could have another line-up and dipole.", "The comparison with measurements had each search's own bare slabs and joined cell, so it doesn't test a work that is found this way.", "The comparison with measurements had no search of the whole zone, and took every spin–orbit shift from r²SCAN, so it doesn't test how the edges of TlI are found here."]}, "run_times": ["structure search with the learned potential PET-MAD and D3 (264 atoms): 805 s on 16 vCPUs (AMD EPYC).", "r²SCAN+rVV10 potentials and edges of a bulk crystal in our DFT code, 2 runs (2 to 4 atoms): 6 s each on 16 vCPUs (AMD EPYC, Intel Xeon).", "HSE06 band edges of a bulk crystal in our DFT code, 2 runs (2 to 4 atoms): 8 to 13 s each on 16 vCPUs (AMD EPYC, Intel Xeon).", "r²SCAN+rVV10 relaxation of a slab in our DFT code, 5 runs (48 to 264 atoms): 33 to 947 s each on 16 vCPUs (AMD EPYC, Intel Xeon).", "r²SCAN+rVV10 single point of a slab in our DFT code, 5 runs (48 to 264 atoms): 28 to 278 s each on 16 vCPUs (Intel Xeon).", "r²SCAN+rVV10 single point of the table's slab in our DFT code (216 atoms): 128 s on 16 vCPUs (Intel Xeon).", "HSE06 band edges of SiC, at listed points and over the zone, in our DFT code (2 atoms): 7 s on 16 vCPUs (Intel Xeon).", "HSE06 band edges of TlI, at listed points and over the zone, in our DFT code (4 atoms): 14 s on 16 vCPUs (Intel Xeon).", "HSE06 band edges of TlI over the zone, without and with spin–orbit coupling, each started from r²SCAN, in our DFT code (4 atoms): 87 s on 16 vCPUs (Intel Xeon)."]}